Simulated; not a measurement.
{"formula": "Hf2IrPd", "space_group": "C2/m", "property": "plasma frequency and Fermi velocity", "method": {"name": "r²SCAN", "program": "The DFT code and BoltzTraP2 26.3.1", "known_error": "In our tests on 28 metals, its plasma frequencies missed the measured ones by 13% in the median and were mostly too high, most of all in the magnets Fe and FeSn, at 1.7 and 2.6 times the measured."}, "notes": ["BoltzTraP2 interpolated the bands from 1037 irreducible k-points. The sums over the Fermi surface are at 300 K, without spin–orbit coupling. The plasma frequency is Drude's, unscreened. All electrons are taken to have one mean free path λ, which isn't calculated. Correlations that make electrons heavier are left out."], "caution": "The crystal's structure or ground state is in some doubt; see the notes after the results.", "values": {"plasma_frequency_eV": 3.44, "rms_fermi_velocity_1e5_m_per_s": 3.58, "resistivity_times_mean_free_path_1e-16_ohm_m2": 16.0, "lowest_plasma_frequency_eV": 3.16, "highest_plasma_frequency_eV": 3.82, "resistivity_times_mean_free_path_along_best_axis_1e-16_ohm_m2": 13.1, "resistivity_times_mean_free_path_along_worst_axis_1e-16_ohm_m2": 19.2}, "structure": {"cell": {"a": 13.49, "b": 3.235, "c": 8.821, "beta": 130.72}, "sites": [["Hf", "4i", 0.1381, 0, 0.2557], ["Hf", "4i", 0.1465, 0, 0.7783], ["Ir", "4i", 0.409, 0, 0.0357], ["Pd", "4i", 0.4088, 0, 0.5327]], "relaxed_in": "r²SCAN", "starting_structure": "a guess, made by putting other elements into another crystal's structure, and relaxing or resizing it with learned potentials"}, "ground_state": {"method": "r²SCAN", "program": "dft", "energy_above_hull_meV_per_atom": 0, "magnetic_order": "none"}, "notes_on_the_results": {"notes": ["The plasma frequency is 3.82 eV along b, 3.30 at 3° from c and 3.16 at 3° from the normal to the bc plane, with a root mean square of 3.44. On their own k-mesh, these sums have 0.64 states per eV and atom at the Fermi level.", "The resistivity times λ is 13.1 × 10⁻¹⁶ Ω m² along b, 16.8 at 11° from c and 19.2 at 11° from the normal to the bc plane, with a harmonic mean of 16.0.", "The remaining notes are on the crystal's structure and ground state.", "Learned potentials relaxed some other structures of this formula and put them higher, and DFT didn't calculate them, so one may still be lower."]}, "run_times": {"this_property": ["r²SCAN single point with band energies, 5 runs (8 atoms, 288 k-points): from 10 s (bands at 157 k-points) to 22 s (bands at 320 k-points) on 16 vCPUs (AMD EPYC), summing to 92 s.", "BoltzTraP2, band interpolation and Boltzmann transport, 3 runs (8 atoms, 6 bands): from 4 s (157 irreducible k-points) to 11 s (1,037 irreducible k-points) on 4 vCPUs (AMD EPYC), summing to 20 s.", "Together these used 26 vCPU-minutes."]}}